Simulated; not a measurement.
{"formula": "LaScGa6", "space_group": "P4/mmm", "property": "plasma frequency and Fermi velocity", "method": {"name": "r²SCAN", "program": "The DFT code and BoltzTraP2 26.3.1", "known_error": "In our tests on 28 metals, its plasma frequencies missed the measured ones by 13% in the median and were mostly too high, most of all in the magnets Fe and FeSn, at 1.7 and 2.6 times the measured."}, "notes": ["BoltzTraP2 interpolated the bands from 2024 irreducible k-points. The sums over the Fermi surface are at 300 K, without spin–orbit coupling. The plasma frequency is Drude's, unscreened. All electrons are taken to have one mean free path λ, which isn't calculated. Correlations that make electrons heavier are left out."], "structure": {"cell": {"a": 4.288, "c": 8.487}, "sites": [["La", "1a", 0, 0, 0], ["Sc", "1b", 0, 0, 0.5], ["Ga", "1c", 0.5, 0.5, 0], ["Ga", "1d", 0.5, 0.5, 0.5], ["Ga", "4i", 0, 0.5, 0.2692]], "relaxed_in": "r²SCAN", "starting_structure": "a guess, made by putting other elements into a known structure and scaling its cell"}, "values": {"plasma_frequency_eV": 5.87, "rms_fermi_velocity_1e5_m_per_s": 7.47, "resistivity_times_mean_free_path_1e-16_ohm_m2": 11.6, "lowest_plasma_frequency_eV": 5.8, "highest_plasma_frequency_eV": 6.0, "resistivity_times_mean_free_path_along_best_axis_1e-16_ohm_m2": 10.9, "resistivity_times_mean_free_path_along_worst_axis_1e-16_ohm_m2": 12.0}, "ground_state": {"method": "r²SCAN", "program": "dft", "energy_above_hull_meV_per_atom": 125, "magnetic_order": "none"}, "notes_on_the_results": {"notes": ["The plasma frequency is 5.80 eV in the ab plane and 6.00 along c, with a root mean square of 5.87. On their own k-mesh, these sums have 0.46 states per eV and atom at the Fermi level.", "The resistivity times λ is 12.0 × 10⁻¹⁶ Ω m² in the ab plane and 10.9 along c, with a harmonic mean of 11.6."]}, "run_times": {"this_property": ["r²SCAN single point with band energies, 2 runs (8 atoms, 294 k-points): 14 s (bands at 60 k-points) and 16 s (bands at 135 k-points) on 4 vCPUs (AMD EPYC).", "r²SCAN single point with band energies, 7 runs (8 atoms, 294 k-points): from 8 s (bands at 324 k-points) to 31 s (bands at 2,024 k-points) on 16 vCPUs (AMD EPYC), summing to 1.7 min.", "BoltzTraP2, band interpolation and Boltzmann transport, 5 runs (8 atoms): from 9 s (4 bands, 60 irreducible k-points) to 40 s (5 bands, 2,024 irreducible k-points) on 4 vCPUs (AMD EPYC), summing to 83 s.", "Together these used 35 vCPU-minutes."]}}